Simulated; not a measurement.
{"property": "binding of a point defect to a dislocation", "host": "Pt", "host_structure": "fcc", "dislocation": "1/2⟨110⟩ edge dislocation", "burgers_vector": "1/2⟨110⟩, 2.77 Å long", "line": "⟨112⟩", "glide_plane": "{111}", "defect": "Mn in place of Pt", "series": ["Substitutes for Pt, and its vacancy, at the 1/2⟨110⟩ edge dislocation in Pt, by defect", "Mn in place of Pt at the dislocations of Pt, by dislocation", "Substitutional Mn at the 1/2⟨110⟩ edge dislocation in fcc elements, by host"], "definition": "The defect's energy in the perfect crystal less that at its best place found at the core, each over the same cell without it, so that a positive value means attraction. The defect is defined by the atoms added and removed, and may take any shape.", "cell": "A periodic cell of 744 atoms, 9.6 Å long along the line, has two straight dislocations of opposite sign. Each lies 25 Å from the nearest other, and the cell was strained to cancel its mean normal stresses across the line, which leaves shear stresses of up to 0.5 GPa. Like dislocations repeat every 43 Å on a glide plane, which makes a split or spread core narrower than a lone one. One dislocation takes the defect.", "method": "Plane-wave PAW DFT in our DFT code, at 0 K, with no vibrations or spin–orbit coupling. Every run has a cutoff of 330 eV (the middle of its fade, and below the program's default for many elements), with our DFT code's larger frozen core for Pt, and Gaussian smearing of 0.25 eV. PBEsol relaxed the structures, at its own lattice. The values in r²SCAN and RPBE are single points on those, scaled to each one's own volume. Each supercell's energy follows our DFT code's search for lower electronic states, magnetic ones included. The reference is a perfect supercell of 288 atoms with the same length along the line. Forces are under 0.02 eV/Å, with the atoms over 11 Å across the line from the defect held, on a 1×1×2 k-mesh that is shifted by a quarter step. Half-shifted meshes of 1×2×6 and 3×3×7 in the two cells, run from the same moments with no new search, change PBEsol's binding by +0.00 eV, which is added to each method's value. They also decide between places within 0.08 eV.", "search": "At the core the learned potential PET-OMat made 47 relaxations, from unlike sites and from random leaps. DFT relaxed 6 structures: the lowest of those and some sites picked for their strain or bonding. The perfect crystal was searched likewise, with 1 in DFT.", "known_errors": "This kind of calculation narrowly missed its check against measurements. r²SCAN gave 9 of 13 bindings within a factor of 1.5 (median error 18%), while H in Al, N in Fe, O in Ta and Ag in Al were 36 to 70% too weak. Differences between like cases had 13 of 16 signs right, but a median error of 53%, where 50% was allowed. That covers only the hosts Al, Fe, Ni, Cu, Ag, Ta and W. In a test with embedded-atom potentials, this cell bound a vacancy 16% more strongly in Al and 26% more strongly in Cu than a cell over twice as wide. In 5 DFT repeats, a line at least half as long again changed the binding by 0.015 eV (3%) on average. In 11 random cases, a search twice as wide and from another seed changed none by over 0.03 eV (3%). On nine bindings in Al, Cu, Mo and W, eight of them in smaller cells, r²SCAN in VASP differed by 0.012 eV (2%) on average, and by at most 0.035 eV (9%). On 27 in Al, Nb and Ta it differed by 0.029 eV (4%) on average, and most for Fe, whose moments differed too: by 0.12 eV (14%) in Ta, and by 0.23 eV in Nb, where our DFT code found no binding. In 58 tests of r²SCAN, PBEsol and RPBE on small cells, these settings gave forces within 0.5% of those at 600 eV with the default cores.", "doubts": ["Some of these results are doubtful; see the notes after them."], "binding_energy_eV": {"PBEsol": -0.02, "r²SCAN": -0.06, "RPBE": -0.03}, "agreement": "At least one is within 0.03 eV of zero, so the sign is unsure. They span 0.04 eV, or 109% of their mean size.", "by_place": {"about": "PBEsol's binding at each unlike place that it relaxed, on the relaxations' mesh, plus the finer meshes' change of the best place's binding. So the other rows can be 0.1 eV off.", "columns": ["x from the core's middle (Å)", "y", "the clean site's volume (% over the crystal's)", "nearest atoms", "binding (eV)"], "rows": [[-0.5, -3.3, -0.8, "12 Pt at 2.65–2.83 Å", -0.02], [7.8, -12.2, -0.1, "12 Pt at 2.72–2.75 Å", -0.02, "between the dislocations"], [-4.5, -3.2, -1.2, "12 Pt at 2.65–2.78 Å", -0.05], [-0.5, 1.3, 8.3, "12 Pt at 2.61–3.08 Å", -0.07], [-3.1, -1.0, -1.6, "11 Pt at 2.56–2.80 Å", -0.15], [3.5, -1.0, -1.5, "11 Pt at 2.56–2.78 Å", -0.16]]}, "structures_in_PBEsol": {"about": "Of the main states. Atoms are given in Å from the guest, with z along the line, and at the core y normal to {111}. The crystal's nearest neighbours are 2.77 Å apart. A Löwdin charge depends on its basis, and suits only a comparison of the two places.", "clean_core": {"atoms_unlike_the_crystal's_by_common_neighbour_analysis_in_4.80_ang_of_line": {"hcp": 6, "other": 8}}, "at_the_core": {"ang_from_the_core's_middle": 3.3, "side": "the extra half-plane's (compressed)", "clean_site's_Voronoi_volume_percent_over_the_crystal's": -0.8, "nearest_atoms": "12 Pt at 2.65–2.83 Å", "ang_off_its_site": 0.02, "host_atoms_that_moved_over_0.3_bonds": 0, "Lowdin_charge_e": 0.56, "moment_added_to_the_cell_muB": 4.1, "guest's_Hirshfeld_moment_muB": 3.49, "atoms": ["Mn 0.00 0.00 0.00", "Pt 2.65 0.00 0.01", "Pt -2.66 0.02 0.02", "Pt -1.33 -0.01 -2.37", "Pt 1.33 -0.01 2.37", "Pt 1.33 -0.03 -2.38", "Pt -1.33 0.00 2.38", "Pt -1.29 2.30 0.72", "Pt -1.35 -2.26 -0.75", "Pt 1.33 -2.27 -0.75", "Pt 1.32 2.30 0.71", "Pt -0.01 -2.27 1.62", "Pt 0.01 2.29 -1.67", "Pt -2.60 2.33 -1.62", "Pt 2.62 2.31 -1.65", "Pt 0.01 2.33 3.11", "Pt -2.72 -2.26 1.65", "Pt 2.70 -2.29 1.65", "Pt -0.01 -2.31 -3.17"]}, "in_the_perfect_crystal": {"nearest_atoms": "12 Pt at 2.73–2.74 Å", "ang_off_its_site": 0.0, "host_atoms_that_moved_over_0.3_bonds": 0, "Lowdin_charge_e": 0.56, "moment_added_to_the_cell_muB": 4.2, "guest's_Hirshfeld_moment_muB": 3.52, "atoms": ["Mn 0.00 0.00 0.00", "Pt 0.00 -2.23 1.58", "Pt 2.73 0.00 0.00", "Pt 1.37 -2.23 -0.79", "Pt -1.37 -2.23 -0.79", "Pt -1.37 0.00 2.37", "Pt -2.74 0.00 0.00", "Pt 1.37 0.00 2.37", "Pt 1.37 2.24 0.79", "Pt -1.37 2.23 0.79", "Pt 0.00 2.24 -1.58", "Pt 1.37 0.00 -2.37", "Pt -1.37 0.00 -2.37", "Pt 2.77 -2.26 1.60", "Pt -2.77 -2.26 1.60", "Pt 2.77 2.26 -1.60", "Pt -2.77 2.26 -1.60", "Pt 0.00 2.26 3.21", "Pt 0.00 -2.26 -3.21"]}}, "notes_on_the_results": {"doubts": ["The defect's moment in the perfect crystal is 6.5 μB in r²SCAN, but its structure was relaxed with 4.2.", "The defect is hardly bound or is repelled, so the value is only that of the best place tried, 3 Å from the core's middle, and would tend to zero farther out."]}, "run_times": ["PBEsol relaxation of the host alone in the dipole's cell, with a search for lower electronic states, in our DFT code (744 atoms): 290 s on one H100.", "a search of a defect's sites and shapes, with the learned potential PET-OMat, 2 runs (288 to 744 atoms): 70 to 111 s each on 16 vCPUs (AMD EPYC).", "PBEsol relaxation of the defect in the dipole's cell, with a search for lower electronic states, in our DFT code, 6 runs (744 atoms): 203 to 210 s each on one H100.", "PBEsol single point of the host alone in the dipole's cell, on a finer mesh, in our DFT code (744 atoms): 51 s on one H100.", "PBEsol single point of the defect in the dipole's cell, on a finer mesh, in our DFT code, 3 runs (744 atoms): 216 to 252 s each on one H100.", "r²SCAN single point of the defect in the dipole's cell, with a search for lower electronic states, in our DFT code (744 atoms): 200 s on one H100.", "r²SCAN single point of the host alone in the dipole's cell, with a search for lower electronic states, in our DFT code (744 atoms): 395 s on one H100.", "RPBE single point of the defect in the dipole's cell, with a search for lower electronic states, in our DFT code (744 atoms): 161 s on one H100.", "RPBE single point of the host alone in the dipole's cell, with a search for lower electronic states, in our DFT code (744 atoms): 213 s on one H100.", "PBEsol relaxation of the host alone in the perfect supercell, with a search for lower electronic states, in our DFT code (288 atoms): 32 s on one H100.", "PBEsol relaxation of the defect in the perfect supercell, with a search for lower electronic states, in our DFT code (288 atoms): 31 s on one H100.", "PBEsol single point of the host alone in the perfect supercell, on a finer mesh, in our DFT code (288 atoms): 36 s on one H100.", "PBEsol single point of the defect in the perfect supercell, on a finer mesh, in our DFT code (288 atoms): 75 s on one H100.", "r²SCAN single point of the defect in the perfect supercell, with a search for lower electronic states, in our DFT code (288 atoms): 41 s on one H100.", "r²SCAN single point of the host alone in the perfect supercell, with a search for lower electronic states, in our DFT code (288 atoms): 52 s on one H100.", "RPBE single point of the defect in the perfect supercell, with a search for lower electronic states, in our DFT code (288 atoms): 48 s on one H100.", "RPBE single point of the host alone in the perfect supercell, with a search for lower electronic states, in our DFT code (288 atoms): 32 s on one H100."]}